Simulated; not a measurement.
{"property": "binding of a point defect to a dislocation", "host": "W", "host_structure": "bcc", "dislocation": "1/2⟨111⟩ screw dislocation", "burgers_vector": "1/2⟨111⟩, 2.73 Å long", "line": "⟨111⟩", "defect": "Sb in place of W", "series": ["Substitutes for W, and its vacancy, at the 1/2⟨111⟩ screw dislocation in W, by defect", "Sb in place of W at the dislocations of W, by dislocation", "Substitutional Sb at the 1/2⟨111⟩ screw dislocation in bcc elements, by host"], "definition": "The defect's energy in the perfect crystal less that at its best place found at the core, each over the same cell without it, so that a positive value means attraction. The defect is defined by the atoms added and removed, and may take any shape.", "cell": "A periodic cell of 693 atoms, 8.2 Å long along the line, has two straight dislocations of opposite sign. Each lies 24 Å from the nearest other, and the cell was strained to cancel its mean normal stresses across the line, which leaves shear stresses of up to 0.2 GPa. One dislocation takes the defect.", "method": "Plane-wave PAW DFT in our DFT code, at 0 K, with no vibrations or spin–orbit coupling. Every run has a cutoff of 330 eV (the middle of its fade, and below the program's default for many elements), with our DFT code's larger frozen core for W, and Gaussian smearing of 0.25 eV. PBEsol relaxed the structures, at its own lattice. The values in r²SCAN and RPBE are single points on those, scaled to each one's own volume. Each supercell's energy follows our DFT code's search for lower electronic states, magnetic ones included. The reference is a perfect supercell of 216 atoms with the same length along the line. Forces are under 0.02 eV/Å, with the atoms over 11 Å across the line from the defect held, on a 1×1×2 k-mesh that is shifted by a quarter step. Half-shifted meshes of 2×2×8 and 3×3×8 in the two cells, run from the same moments with no new search, change PBEsol's binding by -0.04 eV, which is added to each method's value. They also decide between places within 0.08 eV.", "search": "At the core the learned potential PET-MAD made 22 relaxations, from unlike sites and from random leaps. DFT relaxed 4 structures: the lowest of those and some sites picked for their strain or bonding. The perfect crystal was searched likewise, with 1 in DFT.", "known_errors": "This kind of calculation narrowly missed its check against measurements. r²SCAN gave 9 of 13 bindings within a factor of 1.5 (median error 18%), while H in Al, N in Fe, O in Ta and Ag in Al were 36 to 70% too weak. Differences between like cases had 13 of 16 signs right, but a median error of 53%, where 50% was allowed. That covers only the hosts Al, Fe, Ni, Cu, Ag, Ta and W. In a test with embedded-atom potentials, this cell bound a vacancy 0% more strongly in W and 6% more strongly in Fe than a cell over twice as wide. In 5 DFT repeats, a line at least half as long again changed the binding by 0.015 eV (3%) on average. In 11 random cases, a search twice as wide and from another seed changed none by over 0.03 eV (3%). On nine bindings in Al, Cu, Mo and W, eight of them in smaller cells, r²SCAN in VASP differed by 0.012 eV (2%) on average, and by at most 0.035 eV (9%). On 27 in Al, Nb and Ta it differed by 0.029 eV (4%) on average, and most for Fe, whose moments differed too: by 0.12 eV (14%) in Ta, and by 0.23 eV in Nb, where our DFT code found no binding. In 58 tests of r²SCAN, PBEsol and RPBE on small cells, these settings gave forces within 0.5% of those at 600 eV with the default cores.", "binding_energy_eV": {"PBEsol": 0.95, "r²SCAN": 1.02, "RPBE": 0.97}, "agreement": "All find attraction. They span 0.07 eV, or 7% of their mean size.", "by_place": {"about": "PBEsol's binding at each unlike place that it relaxed, on the relaxations' mesh, plus the finer meshes' change of the best place's binding. So the other rows can be 0.1 eV off.", "columns": ["x from the core's middle (Å)", "y", "the clean site's volume (% over the crystal's)", "nearest atoms", "binding (eV)"], "rows": [[0.0, 1.5, 3.4, "12 W at 2.71–3.28 Å", 0.95], [2.6, 1.5, 1.4, "12 W at 2.72–3.23 Å", 0.61], [-14.2, -9.7, 0.1, "14 W at 2.78–3.19 Å", 0.02], [-12.9, -12.0, 0.1, "14 W at 2.78–3.18 Å", 0.02, "between the dislocations"]]}, "structures_in_PBEsol": {"about": "Of the main states. Atoms are given in Å from the guest, with z along the line, and at the core y normal to {110}. The crystal's nearest neighbours are 2.73 Å apart. A Löwdin charge depends on its basis, and suits only a comparison of the two places.", "clean_core": {"atoms_unlike_the_crystal's_by_common_neighbour_analysis_in_2.73_ang_of_line": {"other": 3}}, "at_the_core": {"ang_from_the_core's_middle": 1.5, "clean_site's_Voronoi_volume_percent_over_the_crystal's": 3.4, "nearest_atoms": "12 W at 2.71–3.28 Å", "ang_off_its_site": 0.02, "host_atoms_that_moved_over_0.3_bonds": 0, "Lowdin_charge_e": 0.09, "moment_added_to_the_cell_muB": 0.0, "atoms": ["Sb 0.00 0.00 0.00", "W 2.69 -0.03 0.36", "W -2.69 -0.03 -0.37", "W 1.33 -2.30 0.88", "W -1.32 -2.30 -0.88", "W -1.34 2.22 1.10", "W 0.06 -0.01 -2.82", "W 1.34 2.22 -1.11", "W -0.06 -0.01 2.82", "W 1.30 2.21 1.65", "W -1.30 2.21 -1.66", "W -1.34 -2.33 1.88", "W 1.34 -2.33 -1.88", "W -2.68 -0.05 2.37", "W 2.68 -0.05 -2.38", "W 2.63 -0.03 3.11", "W -2.63 -0.03 -3.11"]}, "in_the_perfect_crystal": {"nearest_atoms": "14 W at 2.78–3.16 Å", "ang_off_its_site": 0.0, "host_atoms_that_moved_over_0.3_bonds": 0, "Lowdin_charge_e": 0.13, "moment_added_to_the_cell_muB": 0.0, "atoms": ["Sb 0.00 0.00 0.00", "W 0.00 0.00 -2.78", "W 0.00 0.00 2.78", "W 2.63 0.00 0.93", "W -2.63 0.00 -0.93", "W -1.31 -2.28 0.93", "W 1.31 -2.28 -0.93", "W 1.32 2.28 -0.93", "W -1.31 2.28 0.93", "W -1.29 -2.24 -1.83", "W 2.58 0.00 -1.83", "W -1.29 2.24 -1.83", "W 1.29 2.24 1.83", "W 1.29 -2.24 1.83", "W -2.58 0.00 1.83"]}}, "run_times": ["PBEsol relaxation of the host alone in the dipole's cell, with a search for lower electronic states, in our DFT code (693 atoms): 180 s on one H200.", "a search of a defect's sites and shapes, with the learned potential PET-MAD, 2 runs (216 to 693 atoms): 67 to 177 s each on 16 vCPUs (AMD EPYC).", "PBEsol relaxation of the defect in the dipole's cell, with a search for lower electronic states, in our DFT code, 4 runs (693 atoms): 162 to 205 s each on one H100.", "PBEsol single point of the host alone in the dipole's cell, on a finer mesh, in our DFT code (693 atoms): 131 s on one H100.", "PBEsol single point of the defect in the dipole's cell, on a finer mesh, in our DFT code (693 atoms): 155 s on one H100.", "r²SCAN single point of the defect in the dipole's cell, with a search for lower electronic states, in our DFT code (693 atoms): 255 s on one H100.", "r²SCAN single point of the host alone in the dipole's cell, with a search for lower electronic states, in our DFT code (693 atoms): 254 s on one H200.", "RPBE single point of the defect in the dipole's cell, with a search for lower electronic states, in our DFT code (693 atoms): 143 s on one H100.", "RPBE single point of the host alone in the dipole's cell, with a search for lower electronic states, in our DFT code (693 atoms): 140 s on one H200.", "PBEsol relaxation of the host alone in the perfect supercell, with a search for lower electronic states, in our DFT code (216 atoms): 1,036 s on 8 vCPUs (AMD EPYC).", "PBEsol relaxation of the defect in the perfect supercell, with a search for lower electronic states, in our DFT code (216 atoms): 22 s on one H100.", "PBEsol single point of the host alone in the perfect supercell, on a finer mesh, in our DFT code (216 atoms): 25 s on one H200.", "PBEsol single point of the defect in the perfect supercell, on a finer mesh, in our DFT code (216 atoms): 29 s on one H100.", "r²SCAN single point of the defect in the perfect supercell, with a search for lower electronic states, in our DFT code (216 atoms): 30 s on one H100.", "r²SCAN single point of the host alone in the perfect supercell, with a search for lower electronic states, in our DFT code (216 atoms): 1,299 s on 8 vCPUs (AMD EPYC).", "RPBE single point of the defect in the perfect supercell, with a search for lower electronic states, in our DFT code (216 atoms): 23 s on one H100.", "RPBE single point of the host alone in the perfect supercell, with a search for lower electronic states, in our DFT code (216 atoms): 767 s on 8 vCPUs (AMD EPYC)."]}